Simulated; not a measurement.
{"formula": "Ac3Ga5SnO14", "space_group": "P321", "property": "band gap", "method": {"name": "HSE06, without phonons or spin–orbit coupling, but for the values that name the coupling", "program": "dft", "known_error": "In our tests on crystals other than halides to which it gave 4 to 6 eV, HSE06 missed 14 measured band gaps by 0.4 eV on average, nearly always too narrow, and 28 edges of absorption by as much, either way."}, "notes": ["HSE06's band edges were sought on its k-mesh, at points where the ground state's bands lie at or near their edges, and where its own levels pointed to a narrower gap. So a place that symmetry doesn't fix is usually taken from those bands, and is only rough.", "The change that spin–orbit coupling makes to the gap is from HSE06 made self-consistent with it.", "Coordinates of k are in the reciprocal axes of the conventional cell."], "structure": {"cell": {"a": 8.441, "c": 5.209}, "sites": [["Ga", "2d", "1/3", "2/3", 0.0259], ["Ga", "3e", 0.244, 0, 0], ["Ac", "3f", 0.5716, 0, 0.5], ["Sn", "1b", 0, 0, 0.5], ["O", "2d", "1/3", "2/3", 0.6791], ["O", "6g", 0.0892, 0.8646, 0.7381], ["O", "6g", 0.1542, 0.4571, 0.1842]], "relaxed_in": "r²SCAN", "starting_structure": "a guess, made by putting other elements into another crystal's structure, and relaxing or resizing it with learned potentials"}, "values": {"band_gap_eV": 4.85, "gap_type": "indirect", "valence_top_at": "near k = (0, 0, 0.42)", "conduction_bottom_at": "Γ", "least_direct_gap_eV": 4.97, "least_direct_gap_at": "Γ", "band_gap_with_spin_orbit_eV": 4.8, "least_direct_gap_with_spin_orbit_eV": 4.9}, "ground_state": {"method": "r²SCAN", "program": "dft", "energy_above_hull_meV_per_atom": 0, "band_gap_eV": 3.82, "band_gap_with_spin_orbit_eV": 3.78, "magnetic_order": "none"}, "run_times": {"this_property": ["HSE06 single point with band energies, 2 runs (23 atoms): 32 s (16 k-points, bands at 1 k-point) and 61 s (36 k-points, bands at 3 k-points) on 32 vCPUs (Intel Xeon).", "HSE06+SOC single point with band energies (23 atoms, 16 k-points, bands at 1 k-point): 15 min on 32 vCPUs (Intel Xeon).", "Together these used 8.6 vCPU-hours."]}}